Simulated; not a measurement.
{"property": "how strain changes a point defect's energies", "host": "wurtzite GaN", "formula": "GaN", "defect": "Ge on a site of Ga paired with Mn on a site of Ga", "symbol": "Ge_Ga–Mn_Ga", "method": "Plane-wave PAW DFT, in a supercell of 300 sites with one k-point at Γ, Gaussian smearing of 0.01 eV and no symmetry, at 0 K and without vibrations, dispersion or spin–orbit coupling. Each charge starts from its own lowest site, structure and spin, which a search of many sites, rebonded shapes and random moves had found in r²SCAN and HSE06, without strain and with an older build. HSE06 relaxed the atoms to 0.005 eV/Å without strain, and to 0.01 at each strain of the series. DD-r²SCAN and r²SCAN each moved the atoms again, without strain. Each method has its own lattice and elastic constants, and its cutoff's middle is 510 eV in HSE06, 570 eV in DD-r²SCAN and 570 eV in r²SCAN. DD-r²SCAN is a dielectric-dependent global hybrid on r²SCAN, whose 18.4% of exact exchange is the inverse of r²SCAN's optical permittivity. G₀W₀ gives only the slope of the host's gap, on r²SCAN's orbitals and lattice and among 6×6×2 k-points, and warned that its gap or screening isn't converged. Each relaxed cell was searched for lower electronic states, with an open shell's net spin held. A strained one starts from the unstrained structure and magnetic order, so another form may come lower under strain. Dipoles come from the stress less the perfect supercell's, averaged over the defect's own symmetry. Charged formation energies have Kumagai and Oba's correction, with r²SCAN's static permittivity and its slope in the strain. Their dipoles take the band edge's own slope, in place of the program's estimated offset.", "known_error": "Against measurements, and as a share of their mean size, HSE06 missed the volumes of 12 dopants in Si, Ge, GaAs and diamond by 20% on average, the pressure shifts of 16 levels in Si, Ge, GaAs and InP by 19%, and the traceless dipoles of 6 defects in Si and diamond by 26%, with every clear sign right. Most of those levels' shifts are largely the band's own. No other host was checked, and so no oxide or nitride.", "definitions": "Strain and stress are positive in tension. The conventional cell's a lies along x and its b in the plane of x and y, and tensors are listed as xx, yy, zz, yz, xz and xy. The elastic dipole is minus the formation energy's slope in the strain, with the atoms' chemical potentials fixed. The relaxation volume is that energy's slope in the pressure, where 1 Å³ is 6.24 meV/GPa. It's the crystal's change of volume at a fixed number of sites. An atom's listed neighbours are only its nearest, and may leave out bonds that are over about a tenth longer. A charged defect's values depend on where its electrons go, and have the Fermi level tied to the valence band's top unless they name the conduction band. Where a strain splits either edge, dipoles and slopes take its mean, while the series takes the highest valence state and the lowest conduction one. Under biaxial strain the crystal is a film on the named plane with a free face, and under uniaxial stress a bar along the named direction with free sides, both by linear elasticity. Slopes are for the printed orientation under each equivalent plane or direction. The series takes at each sign the one that lowers the energy most, as if the defect could turn. Each charge is oriented and turned by itself, so the difference of two charges' printed slopes needn't be a level's. The values hold only for the printed form and its copies under the host's symmetry. Any form on an unlike site or along an unlike bond (basal instead of along c, or the reverse) wasn't strained, though it can lie close in energy and have slopes of the other sign.", "notes": ["At the charge +2: In the search this pair lay above its separated parts at every Fermi level, so it isn't bound, and would last only while they can't move.", "At a biaxial strain of -2% in HSE06, the charge +1 may have changed its form, as its energy is 95 meV lower than the stresses account for."], "host_crystal": {"space_group": "P6_3mc", "a_b_c_Å": {"HSE06": [3.185, 3.185, 5.178], "DD-r²SCAN": [3.171, 3.171, 5.157], "r²SCAN": [3.184, 3.184, 5.184]}, "volume_per_atom_Å3": {"HSE06": 11.37, "DD-r²SCAN": 11.23, "r²SCAN": 11.38}, "bulk_modulus_GPa": {"HSE06": 199, "DD-r²SCAN": 209, "r²SCAN": 196}, "elastic_constants_in_HSE06_GPa": {"C11": 368, "C12": 134, "C13": 96, "C33": 402, "C44": 101, "C66": 117}, "band_gap_eV": {"HSE06": 3.22, "DD-r²SCAN": 3.81, "r²SCAN": 2.37}, "gap_under_pressure_meV_per_GPa": {"HSE06": 38.6, "DD-r²SCAN": 37.6, "r²SCAN": 35.7, "G₀W₀": 46.2}, "dipole_to_add_per_unit_charge_for_the_conduction_band_in_HSE06_eV": [5.9, 5.9, 11.2, 0.0, 0.0, 0.0]}, "states": [{"charge": 2, "net_spin_μB": 3, "structure_in_HSE06": {"point_group_within_0.04_Å": "1", "in_words": "One Ge has 4 N at 1.86 to 1.88 Å, and lies on a site of Ga, which in the perfect crystal has 4 neighbours at a mean 1.95 Å. One Mn has 4 N at 1.86 to 2.01 Å, and lies on a site of Ga, which in the perfect crystal has 4 neighbours at a mean 1.95 Å. The largest moments, in μB, are 2.99 on Mn.", "nearest_atoms_Å": ["Ge 0.81 1.40 0.00", "Mn -0.81 -1.40 0.00", "N -0.81 -1.40 1.86", "N 0.71 -2.29 -0.59", "N 0.80 3.17 -0.61", "N -0.72 0.51 -0.60", "N 2.33 0.50 -0.61", "N -2.33 -2.32 -0.58", "N 0.80 1.38 1.89"]}, "Bader_charges_and_volumes_in_HSE06": "Ge +2.12 e and 8.5 Å³; Mn +1.65 e and 8.9 Å³; the perfect host's Ga +1.69 e and 9.1 Å³; the perfect host's N -1.69 e and 13.7 Å³", "elastic_dipole_eV": {"HSE06": [0.0, 5.2, -6.8, -1.1, -0.3, 1.7], "DD-r²SCAN": [0.5, 5.8, -6.7, -1.1, -0.3, 1.8], "r²SCAN": [1.2, 5.8, -6.4, -0.8, -0.3, 2.0]}, "relaxation_volume_Å3": {"HSE06": -0.4, "DD-r²SCAN": -0.1, "r²SCAN": 0.2}, "relaxation_volume_with_the_Fermi_level_at_the_conduction_band_Å3": {"HSE06": 11.9, "DD-r²SCAN": 11.9, "r²SCAN": 11.6}, "slopes_of_the_formation_energy": {"meV_per_%_of_biaxial_strain": {"(0 0 1)": {"HSE06": -84, "DD-r²SCAN": -95, "r²SCAN": -99}}, "meV_per_%_of_strain_under_uniaxial_stress": {"[1 0 0]": {"HSE06": 5, "DD-r²SCAN": 3, "r²SCAN": -3}, "[1 1 0]": {"HSE06": -65, "DD-r²SCAN": -70, "r²SCAN": -72}, "[0 1 0]": {"HSE06": -26, "DD-r²SCAN": -30, "r²SCAN": -26}}}}, {"charge": 1, "net_spin_μB": 4, "structure_in_HSE06": {"point_group_within_0.04_Å": "1", "in_words": "One Mn has 4 N at 1.92 to 2.08 Å, and lies on a site of Ga, which in the perfect crystal has 4 neighbours at a mean 1.95 Å. One Ge has 4 N at 1.85 to 1.89 Å, and lies on a site of Ga, which in the perfect crystal has 4 neighbours at a mean 1.95 Å. The largest moments, in μB, are 3.68 on Mn.", "nearest_atoms_Å": ["Mn 0.82 1.40 0.00", "Ge -0.82 -1.40 0.00", "N -0.87 0.35 -0.62", "N 0.72 -2.28 -0.61", "N -2.36 -2.30 -0.61", "N -0.81 -1.39 1.89", "N 0.81 1.39 1.92", "N 0.76 3.26 -0.59", "N 2.42 0.41 -0.60"]}, "Bader_charges_and_volumes_in_HSE06": "Mn +1.57 e and 9.7 Å³; Ge +2.12 e and 8.5 Å³", "elastic_dipole_eV": {"HSE06": [2.9, 4.2, -5.4, 1.0, 1.1, -0.3], "DD-r²SCAN": [3.5, 4.8, -5.3, 0.9, 1.0, -0.2], "r²SCAN": [3.3, 4.6, -5.0, 0.7, 1.3, -0.4]}, "relaxation_volume_Å3": {"HSE06": 0.4, "DD-r²SCAN": 0.7, "r²SCAN": 0.8}, "relaxation_volume_with_the_Fermi_level_at_the_conduction_band_Å3": {"HSE06": 6.6, "DD-r²SCAN": 6.8, "r²SCAN": 6.5}, "slopes_of_the_formation_energy": {"meV_per_%_of_biaxial_strain": {"(0 0 1)": {"HSE06": -98, "DD-r²SCAN": -108, "r²SCAN": -102}}, "meV_per_%_of_strain_under_uniaxial_stress": {"[1 0 0]": {"HSE06": -25, "DD-r²SCAN": -28, "r²SCAN": -26}, "[1 1 0]": {"HSE06": -34, "DD-r²SCAN": -39, "r²SCAN": -34}, "[0 1 0]": {"HSE06": -41, "DD-r²SCAN": -43, "r²SCAN": -43}}}}, {"charge": 0, "net_spin_μB": 5, "structure_in_HSE06": {"point_group_within_0.04_Å": "1", "in_words": "One Mn has 4 N at 2.06 to 2.12 Å, and lies on a site of Ga, which in the perfect crystal has 4 neighbours at a mean 1.95 Å. One Ge has 4 N at 1.83 to 1.89 Å, and lies on a site of Ga, which in the perfect crystal has 4 neighbours at a mean 1.95 Å. The largest moments, in μB, are 4.42 on Mn.", "nearest_atoms_Å": ["Mn 0.81 1.39 0.01", "Ge -0.81 -1.39 -0.01", "N -0.90 0.33 -0.65", "N 0.74 -2.27 -0.61", "N -2.34 -2.30 -0.61", "N -0.80 -1.39 1.89", "N 0.80 3.33 -0.67", "N 2.49 0.40 -0.67", "N 0.80 1.37 2.07"]}, "Bader_charges_and_volumes_in_HSE06": "Mn +1.33 e and 11.0 Å³; Ge +2.12 e and 8.5 Å³", "elastic_dipole_eV": {"HSE06": [3.5, 4.1, 3.0, 0.1, -0.1, 0.5], "DD-r²SCAN": [4.0, 4.6, 3.4, 0.0, -0.1, 0.5], "r²SCAN": [3.2, 3.8, 2.9, 0.0, 0.0, 0.5]}, "relaxation_volume_Å3": {"HSE06": 2.9, "DD-r²SCAN": 3.0, "r²SCAN": 2.7}, "slopes_of_the_formation_energy": {"meV_per_%_of_biaxial_strain": {"(0 0 1)": {"HSE06": -62, "DD-r²SCAN": -69, "r²SCAN": -56}}, "meV_per_%_of_strain_under_uniaxial_stress": {"[1 0 0], [0 1 0]": {"HSE06": -17, "DD-r²SCAN": -19, "r²SCAN": -15}, "[1 1 0]": {"HSE06": -29, "DD-r²SCAN": -31, "r²SCAN": -27}}}}], "levels": [{"transition": "(+2/+1)", "above_the_valence_band_eV": {"HSE06": 0.47, "DD-r²SCAN": 0.64, "r²SCAN": 0.41}, "growth_of_its_distance_from_the_valence_band_meV_per_GPa": {"HSE06": 6, "DD-r²SCAN": 5, "r²SCAN": 4}, "growth_of_its_distance_from_the_conduction_band_meV_per_GPa": {"HSE06": 33, "DD-r²SCAN": 32, "r²SCAN": 32}}, {"transition": "(+1/0)", "above_the_valence_band_eV": {"HSE06": 1.22, "DD-r²SCAN": 1.41, "r²SCAN": 1.03}, "growth_of_its_distance_from_the_valence_band_meV_per_GPa": {"HSE06": 15, "DD-r²SCAN": 14, "r²SCAN": 12}, "growth_of_its_distance_from_the_conduction_band_meV_per_GPa": {"HSE06": 24, "DD-r²SCAN": 23, "r²SCAN": 24}}], "agreement_of_the_methods": "Each of the defect's volumes and slopes has 3 methods. Of the 18 that aren't close to zero, they agree on every sign, and their range is a median 12% of the largest size. They agree on the order of the charges' volumes.", "series_in_HSE06": {"hydrostatic_pressure": {"volume_change_%": [-1.5, 0.0, 1.5], "pressure_GPa": [3.09, 0.0, -2.88], "band_gap_eV": [3.341, 3.225, 3.11], "charge_+2": {"change_in_formation_energy_meV": [-9, 0, 8], "the_same_at_the_conduction_band_meV": [223, 0, -222], "mean_distance_from_Ge_to_its_4_nearest_N_Å": [1.864, 1.872, 1.88], "mean_distance_from_Mn_to_its_4_nearest_N_Å": [1.888, 1.897, 1.907]}, "charge_+1": {"change_in_formation_energy_meV": [8, 0, -8], "the_same_at_the_conduction_band_meV": [124, 0, -123], "mean_distance_from_Mn_to_its_4_nearest_N_Å": [1.971, 1.982, 1.993], "mean_distance_from_Ge_to_its_4_nearest_N_Å": [1.866, 1.874, 1.882]}, "charge_0": {"change_in_formation_energy_meV": [53, 0, -53], "mean_distance_from_Mn_to_its_4_nearest_N_Å": [2.064, 2.076, 2.088], "mean_distance_from_Ge_to_its_4_nearest_N_Å": [1.865, 1.873, 1.881]}, "(+2/+1)_above_the_valence_band_eV": [0.483, 0.466, 0.45], "(+1/0)_above_the_valence_band_eV": [1.263, 1.217, 1.173]}, "biaxial_strain_on_(0 0 1)": {"strain_%": [-2.0, -1.0, 0.0, 1.0, 2.0], "stress_GPa": [-9.77, -4.71, 0.0, 4.37, 8.4], "volume_change_per_unit_strain": 1.52, "band_gap_eV": [3.321, 3.282, 3.225, 3.094, 2.944], "rise_of_the_valence_top_beyond_its_mean_slope_meV": [15, 4, 0, 62, 137], "charge_+2": {"change_in_formation_energy_meV": [177, 88, 0, 34, 86], "the_same_at_the_conduction_band_meV": [369, 202, 0, -228, -476], "mean_distance_from_Ge_to_its_4_nearest_N_Å": [1.858, 1.865, 1.872, 1.88, 1.888], "mean_distance_from_Mn_to_its_4_nearest_N_Å": [1.877, 1.887, 1.897, 1.908, 1.919]}, "charge_+1": {"change_in_formation_energy_meV": [60, 98, 0, -39, -72], "the_same_at_the_conduction_band_meV": [156, 155, 0, -170, -353], "mean_distance_from_Mn_to_its_4_nearest_N_Å": [1.959, 1.97, 1.982, 1.994, 2.007], "mean_distance_from_Ge_to_its_4_nearest_N_Å": [1.857, 1.867, 1.874, 1.881, 1.889]}, "charge_0": {"change_in_formation_energy_meV": [110, 59, 0, -65, -135], "mean_distance_from_Mn_to_its_4_nearest_N_Å": [2.049, 2.062, 2.076, 2.09, 2.104], "mean_distance_from_Ge_to_its_4_nearest_N_Å": [1.858, 1.865, 1.873, 1.881, 1.888]}, "(+2/+1)_above_the_valence_band_eV": [0.348, 0.476, 0.466, 0.392, 0.308], "(+1/0)_above_the_valence_band_eV": [1.268, 1.179, 1.217, 1.192, 1.154]}, "uniaxial_stress_along_[1 0 0]_unless_another_is_named": {"strain_%": [-1.0, 0.0, 1.0], "stress_GPa": [-3.15, 0.0, 3.02], "volume_change_per_unit_strain": 0.52, "band_gap_eV": [3.206, 3.225, 3.166], "rise_of_the_valence_top_beyond_its_mean_slope_meV": [39, 0, 36], "charge_+2": {"direction": ["[1 0 0]", null, "[1 1 0]"], "change_in_formation_energy_meV": [70, 0, 4], "the_same_at_the_conduction_band_meV": [32, 0, -114], "mean_distance_from_Ge_to_its_4_nearest_N_Å": [1.87, 1.872, 1.874], "mean_distance_from_Mn_to_its_4_nearest_N_Å": [1.894, 1.897, 1.901]}, "charge_+1": {"direction": ["[1 0 0]", null, "[0 1 0]"], "change_in_formation_energy_meV": [60, 0, -8], "the_same_at_the_conduction_band_meV": [42, 0, -67], "mean_distance_from_Mn_to_its_4_nearest_N_Å": [1.978, 1.982, 1.986], "mean_distance_from_Ge_to_its_4_nearest_N_Å": [1.872, 1.874, 1.877]}, "charge_0": {"direction": ["[1 0 0]", null, "[1 1 0]"], "change_in_formation_energy_meV": [16, 0, -30], "mean_distance_from_Mn_to_its_4_nearest_N_Å": [2.072, 2.076, 2.081], "mean_distance_from_Ge_to_its_4_nearest_N_Å": [1.87, 1.873, 1.875]}, "(+2/+1)_above_the_valence_band_eV": [0.456, 0.466, 0.454], "(+1/0)_above_the_valence_band_eV": [1.173, 1.217, 1.195]}}, "run_times": ["HSE06 relaxation and search for lower states of the perfect supercell, in the DFT code (300 atoms): 44 s on one H100.", "HSE06 relaxation and search for lower states, in the DFT code, 4 runs (300 atoms): 57 to 118 s each on one H100.", "HSE06 relaxations and searches for lower states under strain of the perfect supercell, in the DFT code, 5 runs (300 atoms): 83 to 145 s each on one H200.", "HSE06 relaxations and searches for lower states under strain, in the DFT code, 3 runs (300 atoms): 310 to 531 s each on one H100.", "DD-r²SCAN relaxation and search for lower states of the perfect supercell, in the DFT code (300 atoms): 58 s on one H200.", "DD-r²SCAN relaxation and search for lower states, in the DFT code, 3 runs (300 atoms): 63 to 102 s each on one H100.", "r²SCAN relaxation and search for lower states of the perfect supercell, in the DFT code (300 atoms): 103 s on 32 vCPUs (AMD EPYC).", "r²SCAN relaxation and search for lower states, in the DFT code, 3 runs (300 atoms): 230 to 352 s each on 32 vCPUs (AMD EPYC 9755, Intel Xeon 6975P-C)."]}